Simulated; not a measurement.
{"reaction": "SiHCl3 + GeH2 → GeH3SiCl3", "what": "Insertion in the gas: GeH2 inserts into the Si–H bond.", "about": "One reaction of two uncharged molecules in the gas. The first is a precursor for atomic layer or chemical vapour deposition, a fragment of one or the product of its earlier exchanges, and the other a co-reactant, etchant, by-product or radical that it may meet. Such reactions run where doses overlap, and are only analogues of those on a surface. The reaction was listed by rule, so the same pair may react faster in another way, and its molecules may never have been made. Each is taken as a monomer, though some, such as BH3 and many of Al's, dimerise. Formulas show which atoms are joined, and no multiple bonds.", "method": {"program": "PySCF 2.15.1, in Gaussian basis sets with density fitting. Elements beyond Kr have scalar-relativistic core potentials, and lighter ones no relativity.", "search": "The learned potential OrbMol-v2 searched each molecule's shapes, conformers and spins. It sought the path from random guesses with the bonds half made, and by drawing the free molecules together, and followed each saddle down on both sides. Isomers of one complex are taken to interconvert freely.", "structures": "The lowest few forms of each molecule and the lowest path's saddles were relaxed in ωB97X-D3(BJ), in def2-TZVP with def2-SVP on C and H. So were that path's intermediates, and the reactants' complex and the deepest one where the potential binds them by over 34 kJ/mol, in one whole spin. That functional also gave the harmonic vibrations (by finite differences), the dipoles, the Mayer bond orders and the Hirshfeld charges, whose free atoms are spherical, spin-restricted Hartree–Fock ones.", "energies": "Single points on those structures in def2-TZVPD, with no counterpoise correction. ωB97M-V is the main method, and each molecule has the spin that is lowest in it. Open shells are unrestricted, and so is a singlet saddle, pair's complex or molecule with a partly filled d shell, where ωB97X-D3(BJ) finds that lower. Those states were tested for stability only in that functional, from which the others start. The d⁰ molecules of Cr, Ru and Os were tested too, unless a doubt says otherwise, but are taken as open shells only where all four functionals prefer that by 8 kJ/mol or more, since exact exchange favours it. Other singlet molecules are restricted and untested. r²SCAN has no exact exchange, and usually puts barriers too low. Spin–orbit coupling is left out, but for the levels of free O, OH and halogen atoms, which are from separate first-order PBE0 runs in our DFT code.", "CCSD(T)": "On restricted Hartree–Fock orbitals with a frozen core, in def2-TZVPP, plus MP2's change on going to def2-QZVPP. It isn't extrapolated to a complete basis. Transition metals' outer s and p shells, and the d shells of Ga to Br and In to I, are correlated in these valence bases with no counterpoise correction, which overbinds their saddles and complexes (by up to 26 kJ/mol, or 39%, in a few tests in MP2).", "thermal_terms": "Ideal gases at 1 bar, of rigid rotors with unscaled harmonic vibrations, each in one conformer. The entropy of modes under about 100 cm⁻¹ is damped by Grimme's formula. All the methods share these terms.", "rates": "Transition-state theory from the free reactants over each saddle, with Eckart's tunnelling. That is in series with their meeting, as hard spheres 5 Å across, and with the products' parting, by detailed balance with such a meeting (or for a single product, with its falling apart at kT/h). They're forward rates, in the limit of high pressure, with any complex in a steady state. An error of 10 kJ/mol changes one eightfold at 300 °C. The shared entropies' error can be tenfold too, and isn't in the spread."}, "known_errors": ["Against measurements on small molecules, ωB97M-V missed three of our five marks. Its reaction enthalpies are off by 7 kJ/mol on average (8%) in 27 cases with no transition metal, which passed, and by 20 (24%) in 14 with one, which missed. Its 16 rates of abstraction are off threefold on average, which passed. Its 12 other rates are off twentyfold, and their changes between like cases by 106%, which missed. The worst are its only two of transition metals: Ti(NMe2)4 with NH3 is ten million times too slow, for no known reason, and Fe(CO)4 with H2, which changes spin, 20,000 times too fast. Its 20 activation energies are off by 7 kJ/mol (42%), which missed. In that order CCSD(T), which lacks that Ti case, is off by 6%, 16%, elevenfold, eightfold and 21%. Four more cases have no calculated rate. Nearly all the rates are of silanes and germanes, and none is of Mo, W, Ru, Rh or Ir, nor of an exchange between centres, a silylation, an addition to an oxo or a transfer of O.", "In 47 random cases with a rate, most of them small, a separate search from other random starts gave one over ten times higher in 1 (2%), by 300,000 times, and over ten times lower in 2.", "DFT refines only the potential's lowest saddle for a stage, unless that fails. "], "molecules": {"SiHCl3": {"spin": "singlet", "reacting_bonds": ["Si–H 1.47 Å, order 0.94"], "charges_e": ["Si +0.35"], "dipole_D": 0.83, "symmetry_number": 3}, "GeH2": {"spin": "singlet", "dipole_D": 0.05, "symmetry_number": 2}, "GeH3SiCl3": {"spin": "singlet", "reacting_bonds": ["Si–Ge 2.35 Å, order 0.97", "Ge–H 1.53 Å, order 0.95"], "charges_e": ["Si +0.26", "Ge +0.19"], "dipole_D": 1.5, "symmetry_number": 3}}, "the_parted_bond_in_the_product": "Si–H 3.19 Å, order 0.00", "reaction_enthalpy_at_298_K_kJ_mol": {"ωB97M-V": -168.1, "PW6B95-D3(BJ)": -173.5, "PBE0-D3(BJ)": -191.5, "r²SCAN-D4": -193.7, "CCSD(T)": -177.8, "range": "25.6 kJ/mol, 14% of their mean size", "signs": "agree"}, "of_which_zero_point_kJ_mol": 11.0, "reaction_entropy_at_298_K_J_mol_K": -151.2, "ωB97M-V_reaction_free_energy_at_1_bar_kJ_mol": {"100 °C": -111.1, "200 °C": -95.3, "300 °C": -79.7, "400 °C": -64.1}, "paths": [{"whole_spin": "singlet", "tries": 216, "path": "The lowest found. A lower one may exist.", "stages": [{"saddle_between": "the reactants' complex and the product, by descents in DFT", "imaginary_mode_cm-1": "116i", "enthalpy_over_the_free_reactants_at_298_K_kJ_mol": {"ωB97M-V": -5.6, "PW6B95-D3(BJ)": -18.4, "PBE0-D3(BJ)": -31.6, "r²SCAN-D4": -37.6, "CCSD(T)": -12.4, "range": "32.0 kJ/mol, 152% of their mean size", "signs": "agree"}, "of_which_zero_point_kJ_mol": 5.4, "entropy_at_298_K_J_mol_K": -152.8, "parting": ["Si–H 1.65 Å, order 0.51"], "forming": ["Si–Ge 2.43 Å, order 0.77", "Ge–H 1.78 Å, order 0.43"], "charge_on_the_first_reactants_atoms_e": -0.01, "structure_Å": "Cl 0.00 0.00 0.00; Si 1.96 -0.02 0.62; H 2.37 0.23 -0.96; Cl 2.08 1.53 1.92; Cl 2.19 -1.86 1.44; Ge 4.10 0.21 -0.51; H 4.15 1.57 -1.26; H 4.22 -0.85 -1.64"}], "lowest_complexes_found": [{"what": "an intermediate with both the old and the new bonds, off the path that was found", "enthalpy_over_the_free_reactants_at_298_K_kJ_mol": {"ωB97M-V": -34.8, "PW6B95-D3(BJ)": -54.5, "PBE0-D3(BJ)": -62.7, "r²SCAN-D4": -66.8, "range": "32.0 kJ/mol, 59% of their mean size", "signs": "agree"}, "entropy_at_298_K_J_mol_K": -166.7, "parting": ["Si–H 1.88 Å, order 0.30"], "forming": ["Si–Ge 2.44 Å, order 0.69", "Ge–H 1.63 Å, order 0.65"], "other_bonds_between_the_two": ["Si–H 1.88 Å, order 0.29", "Si–H 1.88 Å, order 0.29"], "charge_on_the_first_reactants_atoms_e": -0.14}, {"what": "the reactants' complex", "enthalpy_over_the_free_reactants_at_298_K_kJ_mol": {"ωB97M-V": -27.4, "PW6B95-D3(BJ)": -31.5, "PBE0-D3(BJ)": -33.4, "r²SCAN-D4": -34.0, "range": "6.6 kJ/mol, 21% of their mean size", "signs": "agree"}, "entropy_at_298_K_J_mol_K": -130.8, "parting": ["Si–H 1.46 Å, order 0.94"], "forming": ["Si–Ge 3.58 Å, order 0.06", "Ge–H 3.42 Å, order 0.00"], "other_bonds_between_the_two": ["Cl–Ge 2.69 Å, order 0.26"], "charge_on_the_first_reactants_atoms_e": 0.13}]}], "rates": {"°C": [100, 200, 300, 400], "log10_rate_constant_cm3_per_molecule_and_s": {"ωB97M-V": [-13.7, -13.7, -13.6, -13.6], "PW6B95-D3(BJ)": [-11.9, -12.2, -12.5, -12.6], "PBE0-D3(BJ)": [-10.1, -10.8, -11.3, -11.6], "r²SCAN-D4": [-9.7, -10.2, -10.7, -11.1], "CCSD(T)": [-12.7, -12.9, -13.0, -13.1], "range": [4.0, 3.5, 2.9, 2.5]}, "ωB97M-V_log10_chance_per_collision": [-4.2, -4.2, -4.2, -4.2], "ωB97M-V_limited_at_300_°C_by": "a saddle", "ωB97M-V_tunnelling_factor_at_the_highest_saddle": [1.0, 1.0, 1.0, 1.0]}, "doubts": ["A single product has to lose its energy in collisions, so at a reactor's low pressure the rate can be far lower, or the product may fall apart in another way.", "Some of these results are doubtful; see the notes after them."], "notes_on_the_results": {"doubts": ["DFT didn't confirm the potential's lowest saddle for a stage of the singlet path, so the one given is from its next, which was up to 39 kJ/mol higher.", "Its highest saddle lies below the free reactants in electronic energy, where transition-state theory overstates the rate. No barrier was sought on the way into the complex before it."]}, "run_times": ["search over shapes, conformers and spins, with the learned potential OrbMol-v2, 3 runs (3 to 8 atoms): 9 to 15 s each on 4 vCPUs (AMD EPYC, Intel Xeon).", "ωB97X-D3(BJ) relaxations and vibrations, and single points in four functionals, in PySCF, 2 runs (5 to 8 atoms): 83 to 243 s each on 8 vCPUs (AMD EPYC, Intel Xeon).", "ωB97X-D3(BJ) relaxations and vibrations, and single points in four functionals, in PySCF (3 atoms): 19 s on 4 vCPUs (AMD EPYC).", "search for a reaction's path, with the learned potential OrbMol-v2, 2 runs (8 atoms): 164 to 251 s each on 16 vCPUs (AMD EPYC).", "ωB97X-D3(BJ) saddle search and vibrations, and single points in four functionals, in PySCF, 2 runs (8 atoms): 3,361 to 4,834 s each on 8 vCPUs (AMD EPYC, Intel Xeon).", "ωB97X-D3(BJ) relaxation of a complex, its vibrations, and single points in four functionals, in PySCF, 2 runs (8 atoms): 257 to 583 s each on 8 vCPUs (AMD EPYC, Intel Xeon).", "CCSD(T) in a triple-zeta basis, and MP2 in that and a quadruple-zeta one, in PySCF, 3 runs (8 atoms): 417 to 625 s each on 8 vCPUs (AMD EPYC).", "CCSD(T) in a triple-zeta basis, and MP2 in that and a quadruple-zeta one, in PySCF, 2 runs (3 to 5 atoms): 7 to 143 s each on 4 vCPUs (AMD EPYC)."]}